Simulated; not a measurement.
{"formula": "Ag9GaS6", "space_group": "P1", "property": "surface energy and band edges", "of": {"face": "(0 1 0)", "terminations": ["half a plane of Ag, with Ag at 0.91 Å, Ag at 1.83 Å and S at 1.96 Å beneath it as cut", "half a plane of Ag, with Ag at 0.33 Å and Ag at 0.42 Å beneath it as cut"]}, "method": {"name": "r²SCAN on a slab", "program": "dft"}, "notes": ["The cut leaves half of one plane on each side, and a face that ends in a whole plane can have very different values.", "The cut breaks 12.9 Ag–S (2.48 to 2.70 Å) bonds per nm², besides 15.9 Ag–Ag (2.87 to 3.28 Å) contacts, for the two new faces together.", "The slab's two sides differ, so its energy and stress are their means, and any pair of numbers is in the order of the terminations.", "The slab is bare and stoichiometric. A learned potential (PET-OMat) chose its cut and starting positions, from which r²SCAN relaxed it, with its middle held.", "The remaining notes are on the crystal's structure and ground state.", "r²SCAN puts Cu's and Ag's filled d levels too high, so such a compound's gap is typically 0.6 to 1.1 eV too narrow, and can close."], "caution": "Some of these results are doubtful; see the notes after them.", "values": {"mean_surface_energy_J_per_m2": null, "ionisation_energy_eV": null, "electron_affinity_eV": null}, "structure": {"cell": {"a": 7.569, "b": 7.614, "c": 7.651, "alpha": 89.96, "beta": 60.43, "gamma": 60.32}, "sites": [["Ag", "1a", 0, 0, 0], ["Ag", "1a", 0.0283, 0.1967, 0.6112], ["Ag", "1a", 0.2842, 0.7417, 0.5503], ["Ag", "1a", 0.3285, 0.9634, 0.1316], ["Ag", "1a", 0.4809, 0.5061, 0.0033], ["Ag", "1a", 0.5205, 0.9855, 0.5415], ["Ag", "1a", 0.6091, 0.344, 0.5738], ["Ag", "1a", 0.6783, 0.0521, 0.8531], ["Ag", "1a", 0.9305, 0.6208, 0.5372], ["Ga", "1a", 0.9487, 0.5071, 0.0472], ["S", "1a", 0.1801, 0.3894, 0.6857], ["S", "1a", 0.2066, 0.3651, 0.154], ["S", "1a", 0.4657, 0.7339, 0.7658], ["S", "1a", 0.6931, 0.3978, 0.1918], ["S", "1a", 0.7125, 0.8688, 0.1458], ["S", "1a", 0.9751, 0.9537, 0.4579]], "relaxed_in": "r²SCAN", "starting_structure": "a guess, made by putting other elements into another crystal's structure, and relaxing or resizing it with learned potentials", "slab": {"atoms": 64, "thickness_A": 12.5, "surface_cell": {"a": 7.65, "b": 13.17, "gamma": 90.8}}}, "ground_state": {"method": "r²SCAN", "program": "dft", "energy_above_hull_meV_per_atom": 0, "magnetic_order": "none"}, "notes_on_the_results": {"notes": ["More than 3.5 Å below the face, neighbouring atoms move 0.5 Å against each other as the slab relaxes, so it may no longer be a piece of this crystal. So its figures are unreliable, and none is given as a value."], "on_the_method": {"known_error": "None applies, since it gives no value."}}, "run_times": {"this_property": ["The learned potential PET-OMat, first guess at the structure, which DFT may not use (16 atoms): 9 s on 4 vCPUs (AMD EPYC).", "The learned potential PET-OMat, screening and relaxations of candidate slabs, 6 runs (at most 128 atoms): from 2.2 min (1 face) to 7.0 min (12 faces) on 16 vCPUs, summing to 23 min.", "r²SCAN single point, 39 runs: from 10 s (16 atoms, 96 k-points) to 11 min (96 atoms, 40 k-points, cell with vacuum) on 16 vCPUs, summing to 1.8 h.", "r²SCAN relaxation in a fixed cell (64 atoms, 6 k-points, cell with vacuum, 7 steps): 75 s on 16 vCPUs (AMD EPYC).", "r²SCAN single point with band energies, 2 runs (16 atoms, bands at 1 k-point): 8 s (60 k-points) and 21 s (4×4×4 k-mesh) on 16 vCPUs.", "HSE06 single point with band energies (16 atoms, 60 k-points, bands at 1 k-point): 43 s on 32 vCPUs (Intel Xeon).", "HSE06 single point (16 atoms, 60 k-points): 2.8 min on 32 vCPUs (AMD EPYC).", "Together these used 38 vCPU-hours.", "These runs were for 10 cuts of its faces together."]}}